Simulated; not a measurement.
{"interface": "coincidence interface of Si-terminated CoSi2(111) with β-Si3N4(0001)", "series": ["Clean interfaces of Si-terminated CoSi2(111) with liners and caps", "Clean interfaces of conductors with β-Si3N4(0001)"], "method": "Plane-wave PAW r²SCAN in our DFT code, at 0 K, with a smooth cutoff centred on 510 eV. The cell is a superlattice of 116 atoms and 49 Å², with no vacuum. The wire, CoSi2, has its own lattice, and its partner is strained to fit. The atoms and the period were relaxed with 3×3 k-points in the plane and 0.25 eV of Gaussian smearing. The works are from single points with 6×6 k-points and 0.2 eV, extrapolated to no smearing, each with a search for lower electronic states, magnetic ones included. The superlattice's k-points are staggered along z on purpose, for which our DFT code can warn of an asymmetric mesh. A parted cell has 13 Å of vacuum and a dipole correction, and was shaken and relaxed, with the atoms at the superlattice's second interface held. No reconstruction of a bare face was searched for. r²SCAN+rVV10, PBEsol and RPBE are single points on those structures, scaled to their own volumes of CoSi2.", "search": "The learned potentials PET-MAD-XS and PET-MAD proposed forms of a slab, in three independent searches. They made 112 relaxations and 176 short anneals, over translations of one crystal and over the number of CoSi2 formula units at the interface. DFT's low forms then had 4 anneals of 20 ps on another learned potential. The first three searches were then repeated from new seeds, and DFT's low forms had 16 more anneals, of 40 ps. The orientation and the partner's termination were chosen, and not searched. The interface was kept sharp, so mixing and reaction weren't tried. The wire's termination was chosen too, and it kept its formula, though a real interface may be richer in one of its elements. r²SCAN relaxed 11 of the forms. The lowest (on the finer mesh, where several were close), or a more symmetric one within 0.03 eV of it, was closed into the superlattice, whose second interface is as cut. That was relaxed again when shaken. Nothing there was over 0.05 eV lower.", "known_errors": "On the same structures of nine interfaces with small repeats and no magnetic metal, two of them with compound wires, VASP's r²SCAN (with rVV10 for one), on other k-points, gave works of separation within 0.05 J/m², and within 1.4%, of our DFT code's. In 12 interfaces with elemental wires that were drawn at random, and in five on SiO2, further anneals of twice the length, from another seed, found no form over 0.05 eV lower. No conductor's thickness was tested. A real liner is often amorphous, off its formula, oxidised or mixed with the wire, and a small cell has no widely spaced misfit dislocations.", "lab_check": "This sort missed its lab check, of works of adhesion. Differences between pairs were off by 1.35 J/m², or 143% of their measured size. Ours was the weakest of the one to three interfaces that we calculated for a pair. Those are at 0 K, and their bare faces can be far more reactive than real ones, while most measurements were made hot.", "works": {"about": "The work of adhesion parts the two materials, and leaves a perfect face of CoSi2. It's also the work of separation. The last work parts the wire itself, and leaves its 12 nearest atoms in the cell on the partner, in the nearest minimum.", "work_of_adhesion_J_m2": {"r²SCAN": 3.08, "r²SCAN+rVV10": 3.51, "PBEsol": 3.15, "RPBE": 2.4}, "work_of_parting_within_the_wire_J_m2": {"r²SCAN": 3.13, "r²SCAN+rVV10": 3.6, "PBEsol": 3.26, "RPBE": 2.46}, "with_a_thicker_partner": {"about": "The change in r²SCAN's work of adhesion, on the relaxations' mesh, when the partner's middle is repeated and both cells are relaxed again.", "changes": [{"partner_thickness_A": 23.6, "J_m2": 0.0, "percent": -0.1}]}, "weaker_cut_by_the_works_of_separation_and_of_parting": {"between the materials": ["r²SCAN", "r²SCAN+rVV10", "PBEsol", "RPBE"]}}, "r²SCAN": {"surface_cells_of_wire_and_partner": [4, 1], "angle_between_their_shortest_lattice_vectors_deg": 0.0, "wire_strain_percent": 0, "partner_principal_strains_percent": [-1.2, -1.2], "wire_thickness_A": 15.3, "partner_thickness_A": 11.9, "wire_atoms_in_a_full_layer": 12, "wire_atoms_added_at_the_interface": 0, "wires_outer_layers": [{"atoms": 12, "spacing_from_the_partners_first_layer_A": 2.38}], "pairs_across_the_interface": {"Co-N": {"shortest_A": 2.93}, "Co-Si": {"shortest_A": 2.3, "within_2.84_A": {"pairs_per_nm2": 6.1, "mean_A": 2.3}}, "Si-N": {"shortest_A": 1.77, "within_2.18_A": {"pairs_per_nm2": 8.2, "mean_A": 1.8}}, "Si-Si": {"shortest_A": 2.6, "within_2.66_A": {"pairs_per_nm2": 6.1, "mean_A": 2.6}}}, "a_layer_of_the_wire": "It has 3 planes, over which its values are means. The outermost plane is 1.64 Å from the partner's first layer.", "layers": {"the wire's first layer": {"Co": {"atoms": 4, "bader_charge_e": -1.04, "range_of_heights_A": 0.17}, "Si": {"atoms": 8, "bader_charge_e": 0.83, "range_of_heights_A": 1.61}}, "the partner's first layer": {"N": {"atoms": 4, "bader_charge_e": -2.42, "range_of_heights_A": 0.12}, "Si": {"atoms": 3, "bader_charge_e": 2.39, "range_of_heights_A": 0.0}}, "the wire's middle": {"Co": {"atoms": 4, "bader_charge_e": -1.15}, "Si": {"atoms": 8, "bader_charge_e": 0.58}}, "the partner's middle": {"N": {"atoms": 8, "bader_charge_e": -2.42}, "Si": {"atoms": 6, "bader_charge_e": 3.22}}}, "work_functions_of_the_bare_faces_eV": {"wire": 5.23}, "with_more_or_fewer_of_the_wires_atoms": {"about": "These are on the relaxations' mesh, with atoms taken from or given to bulk CoSi2. The search's slabs have only about 8 Å of the wire, with a free face, and could slide and rebuild.", "lowest_slab_found_by_atoms_added_eV": {"-3": 3.69, "0": 0.0, "+3": 2.13}}}, "structure": {"about": "The superlattice's repeat, relaxed in r²SCAN, in Å. The interface is at z = 13.64, with the wire below it, and x is the wire's [-101].", "cell": [[7.517, 0.0, 0.0], [-3.759, 6.51, 0.0], [3.759, -2.17, 27.273]], "atoms": ["Si 3.755 2.171 0.519", "Si 0.167 2.176 0.615", "Si -1.964 5.275 0.615", "Si 1.785 5.571 0.615", "Si 3.704 0.018 2.105", "Si 1.916 3.291 2.105", "Si 5.645 3.203 2.105", "Si 7.513 0.001 2.199", "Co 3.755 2.171 2.873", "Co -1.900 5.378 2.875", "Co 0.047 2.180 2.875", "Co 1.842 5.465 2.875", "Si -0.004 4.341 3.655", "Si 1.891 1.060 3.664", "Si 5.648 1.112 3.664", "Si 3.725 4.340 3.664", "Si 3.755 2.171 5.177", "Si 1.874 5.430 5.182", "Si -1.885 5.422 5.182", "Si 0.001 2.170 5.182", "Co -0.004 4.341 5.955", "Co 1.876 1.086 5.955", "Co 3.755 4.341 5.955", "Co 5.634 1.086 5.955", "Si 3.751 0.001 6.729", "Si 1.878 3.259 6.729", "Si 5.636 3.252 6.729", "Si 7.513 0.001 6.733", "Si 3.785 4.342 8.246", "Si 5.620 1.059 8.246", "Si 1.860 1.111 8.246", "Si -0.004 4.341 8.255", "Co 1.893 3.305 9.036", "Co 3.704 -0.009 9.036", "Co 5.668 3.217 9.036", "Co 7.513 0.001 9.038", "Si 3.755 2.171 9.711", "Si 1.865 5.479 9.806", "Si -1.924 5.390 9.806", "Si 0.047 2.153 9.806", "Si 5.725 3.110 11.295", "Si 1.956 3.407 11.295", "Si 3.584 -0.005 11.295", "Si 7.513 0.001 11.390", "Co 3.755 2.171 11.970", "Co 5.517 -0.843 12.145", "Co 0.264 2.152 12.145", "Co 5.484 5.203 12.145", "Si -0.004 4.341 12.545", "Si 3.557 4.339 12.905", "Si 5.732 1.258 12.905", "Si 1.976 0.915 12.905", "Si 0.157 2.530 14.408", "Si 5.243 -1.124 14.408", "Si 5.865 5.107 14.408", "N -0.004 4.341 14.409", "N 6.088 1.887 14.524", "N 2.834 4.334 14.524", "N 2.342 0.292 14.524", "N 5.153 4.583 15.920", "N 0.967 2.175 15.920", "N 5.145 -0.246 15.920", "N 3.755 2.171 15.964", "Si 3.599 3.863 15.966", "Si 2.367 1.189 15.966", "Si 5.299 1.460 15.966", "N -0.004 4.341 17.375", "Si 0.184 2.639 17.387", "Si 5.135 -1.156 17.387", "Si 5.946 5.029 17.387", "N 6.138 1.927 17.408", "N 2.775 4.357 17.408", "N 2.352 0.229 17.408", "N 5.126 4.576 18.850", "N 0.987 2.155 18.850", "N 5.153 -0.219 18.850", "Si 3.555 3.873 18.872", "Si 2.381 1.146 18.872", "Si 5.329 1.493 18.872", "N 3.755 2.171 18.879", "N -0.004 4.341 20.306", "Si 7.713 2.638 20.311", "Si 5.129 -1.145 20.311", "Si 9.698 -1.491 20.311", "N 6.142 1.936 20.334", "N 2.765 4.356 20.334", "N 2.358 0.221 20.334", "N 5.130 4.585 21.775", "N 0.977 2.154 21.775", "N 5.158 -0.227 21.775", "Si 3.567 3.872 21.797", "Si 2.375 1.158 21.797", "Si 5.322 1.483 21.797", "N 3.755 2.171 21.809", "Si 7.670 2.648 23.218", "Si 5.142 -1.187 23.218", "Si 9.728 -1.459 23.218", "N -0.004 4.341 23.220", "N 6.115 1.931 23.263", "N 2.783 4.335 23.263", "N 2.367 0.247 23.263", "N 8.937 -1.884 24.659", "N 8.434 2.176 24.659", "N 5.170 -0.290 24.659", "N 3.755 2.171 24.774", "Si 3.593 3.982 24.775", "Si 2.268 1.125 24.775", "Si 5.404 1.406 24.775", "Si 5.535 -0.913 26.278", "Si 9.295 -1.256 26.278", "Si 7.711 2.172 26.278", "Si 3.755 2.171 26.638", "Co 9.510 0.845 27.038", "Co 7.246 -2.151 27.038", "Co 5.784 1.308 27.038", "Co -0.004 4.341 27.212"]}, "run_times": ["search for the interface's forms with the learned potentials PET-MAD-XS and PET-MAD, 6 runs (92 atoms): 461 to 769 s each on 16 vCPUs (AMD EPYC, Intel Xeon).", "r²SCAN relaxation of a bulk crystal, in our DFT code, 2 runs (12 to 14 atoms): 9 to 14 s each on 8 vCPUs (AMD EPYC).", "r²SCAN relaxation, in our DFT code, 14 runs (89 to 116 atoms): 7 to 14 s each on one H200.", "anneals by molecular dynamics, and relaxations with a learned potential, and not DFT, 3 runs (92 atoms): 421 to 593 s each on one shared H100.", "r²SCAN relaxation, in our DFT code, 2 runs (92 atoms): 29 to 45 s each on 16 vCPUs (AMD EPYC).", "search for the second interface's translation with the learned potential PET-MAD (116 atoms): 60 s on 8 vCPUs (AMD EPYC).", "r²SCAN single point, in our DFT code, 3 runs (116 atoms): 32 to 44 s each on one H200.", "r²SCAN+rVV10 relaxation of a bulk crystal, in our DFT code (12 atoms): 20 s on 8 vCPUs (AMD EPYC).", "r²SCAN+rVV10 single point, in our DFT code, 3 runs (116 atoms): 31 to 35 s each on one H200.", "PBEsol relaxation of a bulk crystal, in our DFT code (12 atoms): 17 s on 8 vCPUs (AMD EPYC).", "PBEsol single point, in our DFT code, 3 runs (116 atoms): 18 to 21 s each on one H200.", "RPBE relaxation of a bulk crystal, in our DFT code (12 atoms): 17 s on 8 vCPUs (AMD EPYC).", "RPBE single point, in our DFT code, 2 runs (116 atoms): 18 to 20 s each on one H200.", "RPBE single point, in our DFT code (116 atoms): 19 s on one H100.", "r²SCAN relaxation, in our DFT code, 4 runs (116 to 172 atoms): 13 to 74 s each on 32 vCPUs (AMD EPYC)."]}